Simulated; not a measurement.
{"formula": "Ti12NiGa3", "space_group": "Pmmm", "property": "Bader charges", "method": {"name": "r²SCAN, with Bader's analysis of the density", "program": "our DFT code", "known_error": "In our tests on over 100 crystals, our DFT code's and VASP's mean charges of an element differed by 0.01 e in the median, and by about 0.3 e at most, in perchlorates, where our DFT code's match a calculation with all the electrons."}, "notes": ["Sites are numbered by element in the order of the structure's list, and are given only where an element's atoms differ by 0.05 e or more.", "A Bader charge is not an oxidation state: in a salt it's usually smaller, and in an alloy it also counts how the atoms share the space.", "Our own script averages the atoms' charges, and gives any maximum of the density on a bond between two like atoms of a non-metal or metalloid to those atoms.", "Electrons between the atoms, as in an electride, count as an atom's unless the density has a maximum there."], "caution": "The crystal's structure or ground state is in some doubt; see the notes after the results.", "values": {"mean_charges_e": {"Ti": 0.62, "Ni": -2.1, "Ga": -1.78}, "charges_of_unlike_sites_e": {"Ti1": 0.64, "Ti2": 0.6, "Ti3": 0.65, "Ti4": 0.59, "Ti5": 0.62}, "mean_basin_volumes_Å3": {"Ti": 13.5, "Ni": 21.8, "Ga": 23.0}}, "structure": {"cell": {"a": 5.021, "b": 5.041, "c": 10.013}, "sites": [["Ti", "2i", 0.2568, 0, 0], ["Ti", "2j", 0.2496, 0, 0.5], ["Ti", "2r", 0, 0.5, 0.1205], ["Ti", "2r", 0, 0.5, 0.3741], ["Ti", "4v", 0.5, 0.2543, 0.2434], ["Ni", "1f", 0.5, 0.5, 0], ["Ga", "1h", 0.5, 0.5, 0.5], ["Ga", "2q", 0, 0, 0.2493]], "relaxed_in": "r²SCAN", "starting_structure": "a guess, made by putting other elements into another crystal's structure, and relaxing or resizing it with learned potentials"}, "ground_state": {"method": "r²SCAN", "program": "our DFT code", "energy_above_hull_meV_per_atom": 8, "magnetic_order": "antiferromagnetic", "kind_of_order_is_decided_in_this_method": false}, "notes_on_the_results": {"notes": ["The remaining notes are on the crystal's structure and ground state.", "The magnetic order is undecided, since the lowest states are too close to rank with confidence. DFT often gives a metal weak moments that the real one lacks, so this one's may not be real."]}, "run_times": {"this_property": ["Our DFT code, r²SCAN single point with Bader charges (32 atoms, 192 k-points, spin-polarised): 6.3 min on 16 vCPUs (Intel Xeon)."]}}